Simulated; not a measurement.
{"formula": "Bi2CrO6", "space_group": "Aea2", "property": "orbital make-up of the electronic states", "method": {"name": "r²SCAN, with Löwdin's projections of the states", "program": "our DFT code", "known_error": "In our tests on 61 crystals, our DFT code and VASP agreed within 0.05 eV on a centre and 1 point on a share nine times in ten, but another choice of orbitals often changes a share by 10 to 60% of itself, and typically moves a centre by 0.1 eV, or by 0.3 for an early metal's d and 0.7 for a metal's p."}, "notes": ["Our DFT code projects the states on free atoms' orbitals, made orthogonal by Löwdin's method, and our own script averages over energy, so counts and shares are approximate.", "A shell's centre is the mean energy of the middle 80% of its filled states, over all its element's atoms, and its marks are the means around their 10% and 90% points. Its count includes its share of the bonds, so a formally empty shell has one too.", "What a shell has below the lowest energy that is counted, as in the 2s bands of N, O and F, is left out, so its count can be short.", "Energies are from the valence-band top, and states are counted down to −12 eV, or −17 for Bi 6s. A shell may have gaps between its marks, so its centre is a mean and needn't be a level. Weight in a distant band can pull a mark far out, and the centre too.", "The shares of the highest filled and the lowest empty state are means over any states that are degenerate with them. Those within 0.3 eV can differ, since a flatter band nearby can outweigh that state.", "The rest of the states lies in shells that aren't named, such as most elements' outer s, or in no orbital, as between the atoms. Most metals' empty p shells aren't projected on, so their neighbours' counts and shares take in part of that weight.", "These states are calculated without spin–orbit coupling, which would split Bi 6p.", "The remaining notes are on the crystal's structure and ground state.", "The gap in r²SCAN is typically 20 to 30% too narrow, by our tests."], "structure": {"cell": {"a": 5.766, "b": 15.079, "c": 5.73}, "sites": [["Bi", "8b", 0.0161, 0.1693, 0], ["Cr", "4a", 0, 0, 0.5092], ["O", "8b", 0.1426, 0.0769, 0.6622], ["O", "8b", 0.1708, 0.4399, 0.8475], ["O", "8b", 0.2296, 0.248, 0.2776]], "relaxed_in": "r²SCAN", "starting_structure": "a guess, made by putting other elements into another crystal's structure, and relaxing or resizing it with learned potentials"}, "values": {"filled_shells": {"Bi 6s": {"electrons_per_atom": 1.8, "centre_eV": -8.13, "lower_mark_eV": -9.9, "upper_mark_eV": -0.8}, "Bi 6p": {"electrons_per_atom": 1.2, "centre_eV": -3.67, "lower_mark_eV": -5.2, "upper_mark_eV": -1.5}, "Cr 3d": {"electrons_per_atom": 3.9, "centre_eV": -4.32, "lower_mark_eV": -5.2, "upper_mark_eV": -2.5}, "O 2p": {"electrons_per_atom": 4.8, "centre_eV": -2.72, "lower_mark_eV": -5.1, "upper_mark_eV": -0.7}}, "shares_within_0.3_eV_of_the_valence_band_top_percent": {"O 2p": 77, "Bi 6s": 17, "Bi 6p": 3, "Cr 3d": 1, "the rest": 2}, "shares_within_0.3_eV_of_the_conduction_band_bottom_percent": {"Cr 3d": 52, "O 2p": 33, "Bi 6p": 10, "Bi 6s": 1, "the rest": 5}, "shares_of_the_highest_filled_state_percent": {"O 2p": 77, "Bi 6s": 19, "Bi 6p": 2, "the rest": 1}, "shares_of_the_lowest_empty_state_percent": {"Cr 3d": 48, "O 2p": 25, "Bi 6p": 19, "the rest": 7}}, "ground_state": {"method": "r²SCAN", "program": "our DFT code", "energy_above_hull_meV_per_atom": 24, "magnetic_order": "none"}, "run_times": {"this_property": ["Our DFT code, r²SCAN single point with density of states (18 atoms, 5×5×5 k-mesh, 1,210-point k-mesh for the density of states): 55 s on 16 vCPUs (AMD EPYC)."]}}